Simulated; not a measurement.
{"formula": "Y4GeO8", "space_group": "Pnma", "property": "band gap", "method": {"name": "HSE06, without phonons or spin–orbit coupling, but for the values that name the coupling", "program": "dft"}, "structure": {"cell": {"a": 18.201, "b": 7.098, "c": 5.438}, "sites": [["Y", "4c", 0.0202, 0.25, 0.0251], ["Y", "4c", 0.2157, 0.25, 0.0289], ["Y", "8d", 0.0975, 0.0067, 0.531], ["Ge", "4c", 0.3205, 0.25, 0.491], ["O", "4c", 0.1215, 0.25, 0.2767], ["O", "4c", 0.1214, 0.25, 0.7764], ["O", "4c", 0.3356, 0.25, 0.8132], ["O", "4c", 0.4016, 0.25, 0.3114], ["O", "8d", 0.0095, 0.5258, 0.2575], ["O", "8d", 0.2261, 0.5557, 0.8645]], "relaxed_in": "r²SCAN", "starting_structure": "a guess, made by putting other elements into another crystal's structure, and relaxing or resizing it with learned potentials"}, "values": {"band_gap_eV": 5.01, "gap_type": "direct", "valence_top_at": "Γ", "conduction_bottom_at": "Γ", "least_direct_gap_eV": 5.01, "band_gap_with_spin_orbit_eV": 5.01}, "ground_state": {"method": "r²SCAN", "program": "dft", "energy_above_hull_meV_per_atom": 0, "band_gap_eV": 4.0, "magnetic_order": "none"}, "notes_on_the_results": {"notes": ["Spin–orbit coupling doesn't change the gap in r²SCAN on this structure, and so is taken not to change HSE06's."], "on_the_method": {"known_error": "In our tests on crystals other than halides to which it gave 4 to 6 eV, HSE06 missed 14 measured band gaps by 0.4 eV on average, nearly always too narrow, and 28 edges of absorption by as much, either way."}}, "run_times": {"this_property": ["HSE06 single point with band energies (52 atoms, 12 k-points, bands at 7 k-points): 71 s on 32 vCPUs (AMD EPYC).", "r²SCAN+SOC single point with band energies (52 atoms, 16 k-points, with a search for the band edges over many further k-points): 68 s on 16 vCPUs (AMD EPYC).", "Together these used 56 vCPU-minutes.", "Of these, the runs added for a study of the band edges with spin–orbit coupling (methods run: r²SCAN+SOC) used 18 vCPU-minutes.", "A calculation may also rest on runs that weren't added for it."]}}